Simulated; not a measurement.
{"formula": "KGd(SO4)2", "space_group": "P-1", "property": "magnetic ordering temperature, exchange couplings and magnons", "method": {"name": "r²SCAN fit to collinear orders' energies, with a classical Monte Carlo", "program": "The DFT code and UppASD 6.0.2", "known_error": "Our tests had too few crystals with such spins to give its error."}, "notes": ["These values belong to the calculated collinear order, which may well not be the real one, and another order would have others.", "The couplings are from the energies of collinear orders, with the relaxed crystal held. 18 runs were made, in cells of up to 48 atoms. The k-meshes have 16 to 36 points.", "The model leaves out anisotropy, which can hold a collinear order against a small gain.", "The Curie–Weiss temperature is much rougher than an ordering temperature, and can have the wrong sign where couplings compete.", "A coupling's neighbours are the number of such pairs that an atom of its first site has, on average.", "With the same couplings, quantum spins S would have mean-field and Curie–Weiss temperatures (S + 1)/S times as large as these classical ones.", "The model leaves out the spins' dipolar energy, which matters where they order at a few kelvin.", "The remaining notes are on the crystal's structure and ground state.", "The gap in r²SCAN is typically 20 to 30% too narrow, by our tests.", "r²SCAN can choose the wrong magnetic order, or give one to a crystal that really has none."], "caution": "Some of these results are doubtful; see the notes after them.", "values": {"curie_temperature_K": null, "mean_field_temperature_K": null, "curie_weiss_temperature_K": -0.33, "model_keeps_the_order": false, "magnon_bandwidth_meV": null, "mean_spins_with_what_they_induce_μB": {"Gd": 7.0}, "chief_couplings": [{"pair": "Gd–Gd", "distance_Å": 5.45, "neighbours": 2, "J_meV": -0.01}, {"pair": "Gd–Gd", "distance_Å": 5.6, "neighbours": 1, "J_meV": 0.0}, {"pair": "Gd–Gd", "distance_Å": 5.63, "neighbours": 1, "J_meV": -0.01}, {"pair": "Gd–Gd", "distance_Å": 6.17, "neighbours": 1, "J_meV": -0.02}, {"pair": "Gd–Gd", "distance_Å": 6.19, "neighbours": 1, "J_meV": -0.02}]}, "structure": {"cell": {"a": 5.453, "b": 6.844, "c": 8.771, "alpha": 97.27, "beta": 92.52, "gamma": 89.27}, "sites": [["K", "2i", 0.2521, 0.338, 0.2999], ["Gd", "2i", 0.2108, 0.1939, 0.7759], ["S", "2i", 0.2553, 0.822, 0.434], ["S", "2i", 0.2628, 0.7228, 0.9476], ["O", "2i", 0.041, 0.6873, 0.4282], ["O", "2i", 0.1059, 0.677, 0.0711], ["O", "2i", 0.1876, 0.9652, 0.3265], ["O", "2i", 0.1729, 0.9051, 0.8904], ["O", "2i", 0.254, 0.5603, 0.8195], ["O", "2i", 0.3068, 0.9169, 0.5914], ["O", "2i", 0.4742, 0.7048, 0.3818], ["O", "2i", 0.48, 0.2503, 0.9919]], "relaxed_in": "r²SCAN", "starting_structure": "a guess, made by putting other elements into another crystal's structure, and relaxing or resizing it with learned potentials"}, "ground_state": {"method": "r²SCAN", "program": "dft", "energy_above_hull_meV_per_atom": 0, "magnetic_order": "ferromagnetic", "kind_of_order_is_decided_in_this_method": false}, "notes_on_the_results": {"notes": ["They are fitted to E = −Σ J e·e over pairs of unit vectors, so a positive J favours parallel spins. There are 7 couplings, out to 6.2 Å, which take in those of longer bonds. Of the couplings, 2 are too small to tell from none, and taken as none. The fit misses the energies by 0.00 meV per spin, where those energies span 0.07 meV per spin. One of the orders lies 0.07 meV per spin below the calculated order.", "All of one atom's couplings add up to: Gd −0.08 meV.", "Cooled in UppASD, the model ends in a spiral with a period of about 8.1 Å, 0.07 meV per spin below this order. In that state the Gd–Gd pairs at 5.45 Å that are parallel in this order have a mean cosine of −0.92, and the Gd–Gd pairs at 6.17 Å that are parallel in this order have a mean cosine of −1.00.", "In a classical Monte Carlo (UppASD) the cooled state orders at 0.10 K, against 0.23 K in mean field. Since that state isn't the collinear order that was calculated, neither of its temperatures is given as a value.", "The remaining notes are on the crystal's structure and ground state.", "The magnetic order is undecided, since the lowest states are too close to rank with confidence."]}, "run_times": {"this_property": ["r²SCAN single point, 18 runs (spin-polarised): from 13 s (24 atoms, 36 k-points) to 53 s (48 atoms, 3×3×3 k-mesh) on 16 vCPUs (Intel Xeon), summing to 8.9 min.", "UppASD, classical Heisenberg Monte Carlo temperature scan with the model's ground state (2 spins and 6 couplings per cell, supercells of some thousands of spins): 18 s on 16 vCPUs (AMD EPYC).", "Together these used 2.4 vCPU-hours."]}}